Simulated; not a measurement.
{"formula": "Rb3K2AuBi2", "space_group": "R-3m", "property": "band gap", "method": {"name": "HSE06, without phonons or spin–orbit coupling, but for the values that name the coupling", "program": "dft", "known_error": "In our tests on 56 compounds of Tl, Pb or Bi, HSE06 without spin–orbit coupling missed the measured gap by 0.5 eV on average, and was usually too wide."}, "notes": ["The change that spin–orbit coupling makes to the gap is from HSE06 made self-consistent with it.", "The gap with the coupling is the one to compare with measurement.", "In our tests on 16 gaps under 4 eV, HSE06 with the coupling was 0.2 eV narrower than measured on average, and it can be 1 eV narrower in an ionic crystal.", "Coordinates of k are in the reciprocal axes of the conventional cell.", "The remaining notes are on the crystal's structure and ground state.", "The ground state's two gaps alone don't show whether spin–orbit coupling has inverted the bands."], "caution": "Some of these results are doubtful; see the notes after them.", "structure": {"cell": {"a": 6.095, "c": 29.401}, "sites": [["Rb", "3a", 0, 0, 0], ["Rb", "6c", 0, 0, 0.1366], ["K", "6c", 0, 0, 0.2835], ["Au", "3b", 0, 0, 0.5], ["Bi", "6c", 0, 0, 0.407]], "relaxed_in": "r²SCAN+rVV10", "starting_structure": "a guess, made by putting other elements into another crystal's structure, and relaxing or resizing it with learned potentials"}, "values": {"band_gap_eV": 0.89, "gap_type": "indirect", "valence_top_at": "zone-boundary point k = (0, 0, 1.5)", "conduction_bottom_at": "Γ", "least_direct_gap_eV": 1.19, "least_direct_gap_at": "Γ", "band_gap_with_spin_orbit_eV": 0.39, "least_direct_gap_with_spin_orbit_eV": 0.75}, "ground_state": {"method": "r²SCAN+rVV10", "program": "dft", "energy_above_hull_meV_per_atom": 0, "band_gap_eV": 0.79, "band_gap_with_spin_orbit_eV": 0.36, "magnetic_order": "none"}, "notes_on_the_results": {"notes": ["In so narrow a gap the coupling may have inverted the bands, which this calculation doesn't check."]}, "run_times": {"this_property": ["HSE06 single point with band energies, 2 runs (8 atoms): 27 s (36 k-points, bands at 2 k-points) and 58 s (49 k-points, bands at 3 k-points) on 16 vCPUs (Intel Xeon).", "HSE06+SOC single point with band energies (8 atoms, 36 k-points, bands at 1 k-point): 2.3 min on 16 vCPUs (Intel Xeon).", "Together these used 59 vCPU-minutes."]}}